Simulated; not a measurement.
{"material": "P2/c InNbO₄(010) on Fm-3m HfO₂(110)", "family": "junctions of semiconductors and insulators", "design": {"substrate": "HfO2 Fm-3m", "film": "InNbO4", "fit": 1}, "method": "One abrupt interface between two stoichiometric slabs in vacuum, at 0 K, with the film strained to the substrate. Indices are on the axes of each space group's standard setting. Each crystal was relaxed beforehand in r²SCAN+rVV10 in VASP. The learned potential PET-MAD ranked its faces and endings, and with D3 chose the arrangement, and but for magnetic metals and some other magnets set the film's thinning and inner displacements and each slab's far face, which DFT holds as they are. r²SCAN+rVV10 in our DFT code (PAW, 480 eV, dipole correction) relaxed up to 6 Å on each side of the interface, and the same atoms of each slab alone, for up to three pairs of endings. The values are those of the pair with the highest work of separation less the cost of its two cuts, which is the potential's less what the bare slabs gain in DFT. Band edges are those of the unstrained bulk crystals in HSE06, plus any spin–orbit shift from r²SCAN in VASP, lined up by the atoms' potentials in each slab's middle, and followed to the interface along any field there.", "check_against_measurements": {"summary": "The valence offsets were compared with published measurements on 103 pairs, whatever face was measured, and the conduction offsets on 40, many of them derived from measured gaps. They were 0.91 and 0.93 eV off (root mean square). Half of the valence offsets were within 0.38 eV, but 19 missed by over 1 eV, and the worst by 3.9 eV. Sorted afterwards, those with a face that is said to be made neutral by a partly filled plane, or with a warning of a field, did no better than predicting no change, and those with a gap of over 6 eV were about 1.2 eV off. The work and the dipole are unchecked. About a fifth of the library was added after this comparison: most of its magnets, ordered alloys and semimetals, every crystal of over 24 atoms, and those with Pr, Nd or a noble gas.", "properties": {"valence offset": {"bar": "missed, with a mean error in a change of 0.92 eV, against a bar of 0.35 and 1.76 for predicting no change", "least_change_taken_as_resolved": "0.95 eV"}, "conduction offset": {"bar": "missed, with a mean error in a change of 0.70 eV, against a bar of 0.35 and 1.42 for predicting no change", "least_change_taken_as_resolved": "0.95 eV"}}}, "known_limit": "Our DFT code often warns that a k-mesh, which is shifted off Γ, lacks the crystal's symmetry. For 107 bulk crystals with that warning, the HSE06 gaps were within 0.1 eV of VASP's. Its effect on the slabs is untested.", "warnings": ["Nothing tests how far the two crystals would react in time, or whether this interface could be grown. Other faces, endings or oxygen contents can give very different values."], "substrate": {"formula": "HfO2", "space_group": "Fm-3m", "lattice_lengths_A": [5.038, 5.038, 5.038], "face": "(110)", "cells_in_the_ending": 1, "outer_planes_before_relaxing": "HfO₂, HfO₂ at 1.8 Å", "on_the_relaxed_bare_face": "each element's outermost atom lies at a depth of 0.0 Å for O and 0.3 Å for Hf", "hse06_gap_eV": 5.43, "r2scan_rvv10_gap_without_spin_orbit_coupling_eV": 4.29, "spin_orbit_coupling_included": true, "bare_ionisation_energy_eV": 6.61, "bare_electron_affinity_eV": 1.18}, "film": {"formula": "InNbO4", "space_group": "P2/c", "lattice_lengths_A": [4.849, 5.783, 5.146], "face": "(010)", "cells_in_the_ending": 1, "outer_planes_before_relaxing": "O₂, In at 0.4 Å, Nb at 1.2 Å, O₂ at 1.6 Å", "on_the_relaxed_bare_face": "each element's outermost atom lies at a depth of 0.0 Å for O, 0.6 Å for In and 1.0 Å for Nb", "note": "The lattice lengths are the unstrained crystal's, and the bare levels the strained film's.", "hse06_gap_eV": 4.87, "r2scan_rvv10_gap_without_spin_orbit_coupling_eV": 3.82, "spin_orbit_coupling_included": true, "bare_ionisation_energy_eV": 8.1, "bare_electron_affinity_eV": 3.24}, "fit": "2 cells of InNbO₄(010) on 3 of HfO₂(110), with [100] along [001], in 53.8 Å² and 195 atoms; the film is strained by +4.8% and +2.9% in the plane and −3.6% along its normal", "values": {"valence_offset_eV": -0.95, "conduction_offset_eV": -1.51, "work_of_separation_J_per_m2": 1.81, "shortest_distance_across_A": 2.04, "interface_dipole_eV": 0.55, "alignment": "staggered (type II), with the lower conduction edge in InNbO₄ and the higher valence edge in HfO₂"}, "standard_errors": {}, "definitions": {"valence_offset_eV": "The film's valence edge less the substrate's.", "conduction_offset_eV": "The film's conduction edge less the substrate's.", "work_of_separation_J_per_m2": "The energy to part the interface into two relaxed slabs, with the film still strained.", "shortest_distance_across_A": "The shortest distance between an atom of the substrate and one of the film.", "interface_dipole_eV": "How far joining raises the film's levels against the substrate's, from where a common vacuum level puts them."}, "search": ["the learned potential PET-MAD, with D3's dispersion, relaxed 32 placings, and has a work of separation of 1.75 J/m² for this one", "HfO₂ ends, before relaxing and in one cell of its face, in HfO₂, HfO₂ at 1.8 Å", "InNbO₄ ends, before relaxing and in one cell of its face, in O₂, In at 0.4 Å, Nb at 1.2 Å, O₂ at 1.6 Å"], "other_endings": [], "bonding": "shortest distance across 2.04 Å (In–O, the film's atom first); contacts within 1.17 times their covalent radii and 0.7 Å of both atoms' shortest: In–O 3.7 per nm² at 2.04–2.06 Å, O–Hf 7.4 per nm² at 2.20–2.22 Å", "structure": {"cell_A": [[0.0, 5.038, 0.0], [-10.687, 0.0, 0.0], [0.0, 0.0, 56.0]], "symbols": "Hf O O Hf O O Hf O O Hf O O Hf O O Hf O O Hf O O Hf O O Hf O O Hf O O Hf O O Hf O O Hf O O Hf O O Hf O O Hf O O Hf O O Hf O O Hf O O Hf O O Hf O O Hf O O Hf O O Hf O O Hf O O Hf O O Hf O O Hf O O Hf O O Hf O O Hf O O Hf O O Hf O O O O In Nb O O O O Nb In O O O O In Nb O O O O Nb In O O O O In Nb O O O O Nb In O O O O In Nb O O O O Nb In O O O O In Nb O O O O Nb In O O O O In Nb O O O O Nb In O O O O In Nb O O O O Nb In O O O O In Nb O O O O Nb In O O", "substrate_atoms": 99, "positions_from_the_learned_potential_A": [[-3.56, 5.03, 7.85], [-5.34, 1.21, 7.59], [-5.34, 3.82, 7.59], [-5.34, 2.52, 9.25], [-3.56, 3.76, 9.42], [-7.12, 1.26, 9.42], [-7.13, 0.0, 11.27], [-5.34, 1.26, 11.2], [-5.34, 3.78, 11.2], [-5.34, 2.52, 12.98], [-7.12, 3.78, 12.98], [-3.56, 1.26, 12.98], [-7.12, 0.0, 14.77], [-5.34, 1.26, 14.77], [-5.34, 3.78, 14.77], [-5.34, 2.52, 16.55], [-7.12, 3.78, 16.55], [-7.12, 1.26, 16.55], [-7.12, 0.0, 18.33], [-5.34, 1.26, 18.33], [-5.34, 3.78, 18.33], [-5.34, 2.52, 20.11], [-7.12, 3.78, 20.11], [-7.12, 1.26, 20.11], [-7.2, 4.99, 21.87], [-4.92, 1.73, 22.06], [-5.4, 4.14, 21.66], [-5.32, 2.28, 24.12], [-7.15, 3.3, 23.77], [-6.47, 0.63, 23.63], [-7.2, 4.7, 25.37], [-6.22, 1.4, 25.89], [-5.2, 3.79, 25.72], [-10.69, 5.03, 7.85], [-1.78, 1.21, 7.59], [-1.78, 3.82, 7.59], [-1.78, 2.52, 9.25], [-10.69, 3.76, 9.42], [-3.56, 1.26, 9.42], [-3.56, 0.0, 11.27], [-1.78, 1.26, 11.2], [-1.78, 3.78, 11.2], [-1.78, 2.52, 12.98], [-3.56, 3.78, 12.98], [-0.0, 1.26, 12.98], [-3.56, 0.0, 14.77], [-1.78, 1.26, 14.77], [-1.78, 3.78, 14.77], [-1.78, 2.52, 16.55], [-3.56, 3.78, 16.55], [-3.56, 1.26, 16.55], [-3.56, 0.0, 18.33], [-1.78, 1.26, 18.33], [-1.78, 3.78, 18.33], [-1.78, 2.52, 20.11], [-3.56, 3.78, 20.11], [-3.56, 1.26, 20.11], [-3.66, 0.02, 21.84], [-1.84, 1.33, 21.92], [-1.83, 3.85, 21.85], [-1.88, 2.68, 23.6], [-3.62, 3.87, 23.7], [-3.43, 1.37, 24.4], [-3.29, 4.78, 25.7], [-1.49, 0.94, 26.3], [-1.58, 3.66, 25.4], [-7.12, 5.03, 7.85], [-8.91, 1.21, 7.59], [-8.91, 3.82, 7.59], [-8.9, 2.52, 9.25], [-7.12, 3.76, 9.42], [-10.69, 1.26, 9.42], [-0.0, 0.0, 11.27], [-8.91, 1.26, 11.2], [-8.91, 3.78, 11.2], [-8.91, 2.52, 12.98], [0.0, 3.78, 12.98], [-7.12, 1.26, 12.98], [0.0, 0.0, 14.77], [-8.91, 1.26, 14.77], [-8.91, 3.78, 14.77], [-8.91, 2.52, 16.55], [0.0, 3.78, 16.55], [0.0, 1.26, 16.55], [0.0, 0.0, 18.33], [-8.91, 1.26, 18.33], [-8.91, 3.78, 18.33], [-8.91, 2.52, 20.11], [0.0, 3.78, 20.11], [0.0, 1.26, 20.11], [-0.05, 0.05, 21.87], [-8.94, 1.31, 21.97], [-8.89, 3.82, 21.88], [-9.1, 2.56, 23.73], [-0.04, 3.84, 23.53], [-0.27, 1.32, 23.81], [-10.57, 0.02, 25.38], [-8.75, 0.86, 24.78], [-9.17, 3.54, 25.51], [-5.05, 3.52, 48.41], [-7.07, 0.91, 48.41], [-3.4, 2.21, 47.83], [-6.06, 4.73, 47.41], [-2.33, 3.66, 46.89], [-4.45, 0.76, 46.89], [-7.11, 0.75, 45.69], [-5.02, 3.67, 45.69], [-3.39, 4.73, 45.25], [-6.06, 2.21, 44.54], [-4.2, 1.0, 44.17], [-2.58, 3.42, 44.17], [-5.25, 3.41, 42.83], [-6.87, 1.01, 42.84], [-3.39, 2.21, 42.49], [-6.06, 4.73, 41.73], [-2.38, 3.67, 41.32], [-4.41, 0.74, 41.32], [-7.08, 0.74, 40.13], [-5.05, 3.68, 40.12], [-3.39, 4.73, 39.71], [-6.06, 2.21, 38.95], [-4.2, 1.01, 38.61], [-2.58, 3.41, 38.61], [-5.25, 3.41, 37.26], [-6.87, 1.01, 37.26], [-3.39, 2.21, 36.92], [-6.06, 4.73, 36.16], [-2.38, 3.67, 35.74], [-4.41, 0.74, 35.74], [-7.08, 0.74, 34.55], [-5.05, 3.68, 34.55], [-3.39, 4.73, 34.13], [-6.06, 2.21, 33.38], [-4.2, 1.01, 33.03], [-2.58, 3.41, 33.03], [-5.29, 3.46, 31.71], [-6.91, 1.03, 31.7], [-3.36, 2.21, 31.4], [-6.17, 4.69, 30.61], [-2.39, 3.68, 30.22], [-4.5, 0.84, 30.24], [-7.18, 1.0, 28.96], [-5.17, 3.76, 29.03], [-3.45, 4.89, 28.81], [-5.92, 2.37, 27.66], [-4.07, 0.92, 27.4], [-2.88, 3.61, 27.54], [-10.4, 3.52, 48.41], [-1.73, 0.91, 48.41], [-8.74, 2.21, 47.83], [-0.72, 4.73, 47.41], [-7.67, 3.66, 46.89], [-9.8, 0.76, 46.89], [-1.76, 0.75, 45.69], [-10.36, 3.67, 45.69], [-8.74, 4.73, 45.25], [-0.72, 2.21, 44.54], [-9.55, 1.0, 44.17], [-7.92, 3.42, 44.17], [-10.59, 3.41, 42.83], [-1.53, 1.01, 42.84], [-8.74, 2.21, 42.49], [-0.72, 4.73, 41.73], [-7.72, 3.67, 41.32], [-9.75, 0.74, 41.32], [-1.74, 0.74, 40.13], [-10.39, 3.68, 40.12], [-8.74, 4.73, 39.71], [-0.72, 2.21, 38.95], [-9.55, 1.01, 38.61], [-7.92, 3.41, 38.61], [-10.59, 3.41, 37.26], [-1.53, 1.01, 37.26], [-8.74, 2.21, 36.92], [-0.72, 4.73, 36.16], [-7.72, 3.67, 35.74], [-9.75, 0.74, 35.74], [-1.74, 0.74, 34.55], [-10.39, 3.68, 34.55], [-8.74, 4.73, 34.13], [-0.72, 2.21, 33.38], [-9.55, 1.01, 33.03], [-7.92, 3.41, 33.03], [-10.59, 3.4, 31.65], [-1.49, 0.97, 31.71], [-8.74, 2.2, 31.35], [-0.69, 4.72, 30.54], [-7.79, 3.73, 30.17], [-9.75, 0.75, 30.14], [-1.81, 0.87, 29.11], [-10.54, 3.7, 28.8], [-8.69, 4.89, 28.51], [-1.1, 2.37, 27.72], [-9.66, 0.77, 27.25], [-7.51, 3.91, 27.39]], "relaxed_positions_A": [[-3.56, 5.03, 7.85], [-5.34, 1.21, 7.59], [-5.34, 3.82, 7.59], [-5.34, 2.52, 9.25], [-3.56, 3.76, 9.42], [-7.12, 1.26, 9.42], [-7.13, 0.0, 11.27], [-5.34, 1.26, 11.2], [-5.34, 3.78, 11.2], [-5.34, 2.52, 12.98], [-7.12, 3.78, 12.98], [-3.56, 1.26, 12.98], [-7.12, 0.0, 14.77], [-5.34, 1.26, 14.77], [-5.34, 3.78, 14.77], [-5.34, 2.52, 16.55], [-7.12, 3.78, 16.55], [-7.12, 1.26, 16.55], [-7.12, 0.0, 18.33], [-5.34, 1.26, 18.33], [-5.34, 3.78, 18.33], [-5.34, 2.52, 20.11], [-7.12, 3.78, 20.11], [-7.12, 1.26, 20.11], [-7.2, 5.0, 21.87], [-4.93, 1.72, 22.06], [-5.4, 4.13, 21.67], [-5.33, 2.28, 24.1], [-7.15, 3.29, 23.77], [-6.44, 0.62, 23.63], [-7.2, 4.7, 25.37], [-6.24, 1.41, 25.89], [-5.2, 3.78, 25.73], [-10.69, 5.03, 7.85], [-1.78, 1.21, 7.59], [-1.78, 3.82, 7.59], [-1.78, 2.52, 9.25], [-10.69, 3.76, 9.42], [-3.56, 1.26, 9.42], [-3.56, 0.0, 11.27], [-1.78, 1.26, 11.2], [-1.78, 3.78, 11.2], [-1.78, 2.52, 12.98], [-3.56, 3.78, 12.98], [0.0, 1.26, 12.98], [-3.56, 0.0, 14.77], [-1.78, 1.26, 14.77], [-1.78, 3.78, 14.77], [-1.78, 2.52, 16.55], [-3.56, 3.78, 16.55], [-3.56, 1.26, 16.55], [-3.56, 0.0, 18.33], [-1.78, 1.26, 18.33], [-1.78, 3.78, 18.33], [-1.78, 2.52, 20.11], [-3.56, 3.78, 20.11], [-3.56, 1.26, 20.11], [-3.66, 0.01, 21.84], [-1.84, 1.34, 21.92], [-1.83, 3.86, 21.85], [-1.88, 2.67, 23.59], [-3.62, 3.86, 23.7], [-3.43, 1.36, 24.39], [-3.3, 4.78, 25.69], [-1.48, 0.93, 26.3], [-1.58, 3.64, 25.42], [-7.12, 5.03, 7.85], [-8.91, 1.21, 7.59], [-8.91, 3.82, 7.59], [-8.9, 2.52, 9.25], [-7.12, 3.76, 9.42], [-10.69, 1.26, 9.42], [-0.0, 0.0, 11.27], [-8.91, 1.26, 11.2], [-8.91, 3.78, 11.2], [-8.91, 2.52, 12.98], [0.0, 3.78, 12.98], [-7.12, 1.26, 12.98], [0.0, 0.0, 14.77], [-8.91, 1.26, 14.77], [-8.91, 3.78, 14.77], [-8.91, 2.52, 16.55], [0.0, 3.78, 16.55], [0.0, 1.26, 16.55], [0.0, 0.0, 18.33], [-8.91, 1.26, 18.33], [-8.91, 3.78, 18.33], [-8.91, 2.52, 20.11], [0.0, 3.78, 20.11], [0.0, 1.26, 20.11], [-0.04, 0.05, 21.88], [-8.94, 1.32, 21.96], [-8.9, 3.83, 21.89], [-9.1, 2.55, 23.73], [-0.04, 3.84, 23.53], [-0.27, 1.32, 23.81], [-10.57, 0.0, 25.37], [-8.74, 0.83, 24.74], [-9.17, 3.52, 25.52], [-5.05, 3.53, 48.4], [-7.07, 0.92, 48.4], [-3.39, 2.23, 47.83], [-6.06, 4.74, 47.4], [-2.32, 3.68, 46.88], [-4.45, 0.77, 46.88], [-7.1, 0.76, 45.69], [-5.01, 3.68, 45.69], [-3.39, 4.74, 45.24], [-6.06, 2.22, 44.53], [-4.2, 1.02, 44.16], [-2.57, 3.43, 44.16], [-5.24, 3.43, 42.83], [-6.87, 1.02, 42.83], [-3.39, 2.22, 42.49], [-6.06, 4.74, 41.73], [-2.37, 3.69, 41.31], [-4.4, 0.75, 41.31], [-7.07, 0.75, 40.12], [-5.04, 3.69, 40.12], [-3.39, 4.74, 39.7], [-6.06, 2.22, 38.95], [-4.2, 1.02, 38.6], [-2.57, 3.43, 38.6], [-5.24, 3.43, 37.25], [-6.87, 1.02, 37.26], [-3.39, 2.22, 36.91], [-6.06, 4.74, 36.15], [-2.37, 3.69, 35.74], [-4.4, 0.75, 35.74], [-7.07, 0.75, 34.55], [-5.04, 3.69, 34.54], [-3.39, 4.74, 34.13], [-6.06, 2.22, 33.37], [-4.2, 1.02, 33.03], [-2.57, 3.43, 33.03], [-5.28, 3.47, 31.71], [-6.91, 1.04, 31.7], [-3.35, 2.23, 31.39], [-6.16, 4.7, 30.6], [-2.39, 3.71, 30.21], [-4.5, 0.86, 30.22], [-7.18, 1.0, 28.96], [-5.17, 3.78, 29.04], [-3.46, 4.91, 28.8], [-5.91, 2.38, 27.65], [-4.07, 0.93, 27.38], [-2.9, 3.61, 27.53], [-10.39, 3.53, 48.4], [-1.72, 0.92, 48.4], [-8.73, 2.23, 47.83], [-0.72, 4.74, 47.4], [-7.67, 3.68, 46.88], [-9.79, 0.77, 46.88], [-1.76, 0.76, 45.69], [-10.36, 3.68, 45.69], [-8.73, 4.74, 45.24], [-0.72, 2.22, 44.53], [-9.54, 1.02, 44.16], [-7.92, 3.43, 44.16], [-10.59, 3.43, 42.83], [-1.52, 1.02, 42.83], [-8.73, 2.22, 42.49], [-0.71, 4.74, 41.73], [-7.71, 3.69, 41.31], [-9.75, 0.75, 41.31], [-1.73, 0.75, 40.12], [-10.39, 3.69, 40.12], [-8.73, 4.74, 39.7], [-0.72, 2.22, 38.95], [-9.54, 1.02, 38.6], [-7.91, 3.43, 38.6], [-10.59, 3.43, 37.25], [-1.52, 1.02, 37.26], [-8.73, 2.22, 36.91], [-0.71, 4.74, 36.15], [-7.71, 3.69, 35.74], [-9.75, 0.75, 35.74], [-1.73, 0.75, 34.55], [-10.39, 3.69, 34.54], [-8.73, 4.74, 34.13], [-0.72, 2.22, 33.37], [-9.54, 1.02, 33.03], [-7.91, 3.43, 33.03], [-10.58, 3.42, 31.65], [-1.49, 0.99, 31.7], [-8.74, 2.21, 31.33], [-0.69, 4.74, 30.53], [-7.79, 3.75, 30.16], [-9.75, 0.76, 30.12], [-1.81, 0.9, 29.1], [-10.55, 3.72, 28.81], [-8.68, 4.9, 28.51], [-1.13, 2.39, 27.7], [-9.62, 0.75, 27.22], [-7.51, 3.9, 27.39]], "largest_force_eV_per_A": 0.027}, "run_times": ["structure search with the learned potential PET-MAD and D3 (195 atoms): 754 s on 16 vCPUs (AMD EPYC).", "r²SCAN+rVV10 potentials and edges of a bulk crystal in our DFT code, 2 runs (3 to 12 atoms): 7 s each on 16 vCPUs (AMD EPYC, Intel Xeon).", "HSE06 band edges of a bulk crystal in our DFT code, 2 runs (3 to 12 atoms): 8 to 10 s each on 16 vCPUs (AMD EPYC, Intel Xeon).", "r²SCAN+rVV10 relaxation of a slab in our DFT code, 3 runs (96 to 195 atoms): 80 to 922 s each on 16 vCPUs (AMD EPYC, Intel Xeon).", "r²SCAN+rVV10 single point of a slab in our DFT code, 3 runs (96 to 195 atoms): 54 to 187 s each on 16 vCPUs (AMD EPYC)."]}